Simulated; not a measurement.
{"material": "Pnma Sb₂Se₃(100) on I4/mmm Ba₄As₂O(001)", "family": "junctions of semiconductors and insulators", "design": {"substrate": "Ba4As2O", "film": "Sb2Se3", "fit": 1}, "method": "One abrupt interface between two stoichiometric slabs in vacuum, at 0 K, with the film strained to the substrate. Indices are on the axes of each space group's standard setting. Each crystal was relaxed beforehand in r²SCAN+rVV10 in VASP. The learned potential PET-MAD ranked its faces and endings, and with D3 chose the arrangement, and but for magnetic metals and some other magnets set the film's thinning and inner displacements and each slab's far face, which DFT holds as they are. r²SCAN+rVV10 in our DFT code (PAW, 480 eV, dipole correction) relaxed up to 6 Å on each side of the interface, and the same atoms of each slab alone, for up to three pairs of endings. The values are those of the pair with the highest work of separation less the cost of its two cuts, which is the potential's less what the bare slabs gain in DFT. Band edges are those of the unstrained bulk crystals in HSE06, plus any spin–orbit shift from r²SCAN in VASP, lined up by the atoms' potentials in each slab's middle, and followed to the interface along any field there.", "check_against_measurements": {"summary": "The valence offsets were compared with published measurements on 103 pairs, whatever face was measured, and the conduction offsets on 40, many of them derived from measured gaps. They were 0.91 and 0.93 eV off (root mean square). Half of the valence offsets were within 0.38 eV, but 19 missed by over 1 eV, and the worst by 3.9 eV. Sorted afterwards, those with a face that is said to be made neutral by a partly filled plane, or with a warning of a field, did no better than predicting no change, and those with a gap of over 6 eV were about 1.2 eV off. The work and the dipole are unchecked. About a fifth of the library was added after this comparison: most of its magnets, ordered alloys and semimetals, every crystal of over 24 atoms, and those with Pr, Nd or a noble gas.", "properties": {"valence offset": {"bar": "missed, with a mean error in a change of 0.92 eV, against a bar of 0.35 and 1.76 for predicting no change", "least_change_taken_as_resolved": "0.95 eV"}, "conduction offset": {"bar": "missed, with a mean error in a change of 0.70 eV, against a bar of 0.35 and 1.42 for predicting no change", "least_change_taken_as_resolved": "0.95 eV"}}}, "known_limit": "Our DFT code often warns that a k-mesh, which is shifted off Γ, lacks the crystal's symmetry. For 107 bulk crystals with that warning, the HSE06 gaps were within 0.1 eV of VASP's. Its effect on the slabs is untested.", "warnings": ["Nothing tests how far the two crystals would react in time, or whether this interface could be grown. Other faces, endings or oxygen contents can give very different values."], "caution": "Some of these results are doubtful; see the notes after them.", "substrate": {"formula": "Ba4As2O", "space_group": "I4/mmm", "lattice_lengths_A": [5.136, 5.136, 17.242], "face": "(001)", "cells_in_the_ending": 1, "outer_planes_before_relaxing": "Ba, As at 0.7 Å", "on_the_relaxed_bare_face": "each element's outermost atom lies at a depth of 0.0 Å for Ba, 0.7 Å for As and 2.5 Å for O", "hse06_gap_eV": 1.13, "r2scan_rvv10_gap_without_spin_orbit_coupling_eV": 0.94, "spin_orbit_coupling_included": true, "bare_ionisation_energy_eV": 3.28, "bare_electron_affinity_eV": 2.15}, "film": {"formula": "Sb2Se3", "space_group": "Pnma", "lattice_lengths_A": [11.993, 3.991, 11.636], "face": "(100)", "cells_in_the_ending": 1, "outer_planes_before_relaxing": "Se, SbSe at 0.9 Å, SbSe at 2.0 Å, SbSe at 3.0 Å", "on_the_relaxed_bare_face": "each element's outermost atom lies at a depth of 0.0 Å for Se and 0.9 Å for Sb", "note": "The lattice lengths are the unstrained crystal's, and the bare levels the strained film's.", "hse06_gap_eV": 1.34, "r2scan_rvv10_gap_without_spin_orbit_coupling_eV": 1.12, "spin_orbit_coupling_included": true, "bare_ionisation_energy_eV": 5.43, "bare_electron_affinity_eV": 4.09}, "fit": "3 cells of Sb₂Se₃(100) on 5 of Ba₄As₂O(001), with [010] along [2-10], in 131.9 Å² and 225 atoms; the film is strained by −1.3% and −4.1% in the plane and +2.9% along its normal", "values": {"valence_offset_eV": -1.06, "conduction_offset_eV": -0.85, "work_of_separation_J_per_m2": 0.76, "shortest_distance_across_A": 2.51, "interface_dipole_eV": 1.09, "alignment": "staggered (type II), with the lower conduction edge in Sb₂Se₃ and the higher valence edge in Ba₄As₂O"}, "standard_errors": {}, "definitions": {"valence_offset_eV": "The film's valence edge less the substrate's.", "conduction_offset_eV": "The film's conduction edge less the substrate's.", "work_of_separation_J_per_m2": "The energy to part the interface into two relaxed slabs, with the film still strained.", "shortest_distance_across_A": "The shortest distance between an atom of the substrate and one of the film.", "interface_dipole_eV": "How far joining raises the film's levels against the substrate's, from where a common vacuum level puts them."}, "search": ["the learned potential PET-MAD, with D3's dispersion, relaxed 32 placings, and has a work of separation of 0.71 J/m² for this one", "Ba₄As₂O ends, before relaxing and in one cell of its face, in Ba, As at 0.7 Å", "Sb₂Se₃ ends, before relaxing and in one cell of its face, in Se, SbSe at 0.9 Å, SbSe at 2.0 Å, SbSe at 3.0 Å"], "other_endings": [], "bonding": "shortest distance across 2.51 Å (Sb–As, the film's atom first); contacts within 1.17 times their covalent radii and 0.7 Å of both atoms' shortest: Sb–As 1.5 per nm² at 2.51–2.52 Å, Se–Ba 9.9 per nm² at 3.24–3.69 Å, Sb–Ba 1.5 per nm² at 3.78–4.02 Å", "structure": {"cell_A": [[5.136, 10.272, 0.0], [-10.272, 5.136, 0.0], [0.0, 0.0, 64.0]], "symbols": "Ba As Ba Ba O As Ba Ba As Ba Ba O As Ba Ba As Ba Ba O As Ba Ba As Ba Ba O As Ba Ba As Ba Ba O As Ba Ba As Ba Ba O As Ba Ba As Ba Ba O As Ba Ba As Ba Ba O As Ba Ba As Ba Ba O As Ba Ba As Ba Ba O As Ba Ba As Ba Ba O As Ba Ba As Ba Ba O As Ba Ba As Ba Ba O As Ba Ba As Ba Ba O As Ba Ba As Ba Ba O As Ba Se Sb Se Se Sb Sb Se Se Sb Se Se Sb Se Se Sb Sb Se Se Sb Se Se Sb Se Se Sb Sb Se Se Sb Se Se Sb Se Se Sb Sb Se Se Sb Se Se Sb Se Se Sb Sb Se Se Sb Se Se Sb Se Se Sb Sb Se Se Sb Se Se Sb Se Se Sb Sb Se Se Sb Se Se Sb Se Se Sb Sb Se Se Sb Se Se Sb Se Se Sb Sb Se Se Sb Se Se Sb Se Se Sb Sb Se Se Sb Se Se Sb Se Se Sb Sb Se Se Sb Se Se Sb Se Se Sb Sb Se Se Sb Se", "substrate_atoms": 105, "positions_from_the_learned_potential_A": [[-5.13, 5.15, 7.26], [-2.57, 7.7, 7.99], [-2.57, 5.14, 10.24], [-5.14, 7.71, 10.24], [-5.13, 5.14, 9.83], [-2.57, 7.7, 12.73], [-5.14, 5.14, 13.41], [-2.57, 7.7, 15.99], [-5.14, 5.14, 16.67], [-5.14, 7.7, 19.01], [-2.57, 5.14, 19.01], [-2.57, 7.7, 19.01], [-5.14, 5.14, 21.35], [-2.57, 7.7, 22.03], [-5.14, 5.14, 24.61], [-2.57, 7.7, 25.29], [-2.57, 5.14, 27.42], [-5.17, 7.69, 27.68], [-5.14, 5.14, 27.26], [-2.6, 7.78, 29.8], [-4.42, 5.34, 31.07], [-5.13, 10.29, 7.26], [-2.57, 12.84, 7.99], [-2.57, 10.27, 10.24], [-5.14, 12.85, 10.24], [-5.13, 10.28, 9.83], [-2.57, 12.84, 12.73], [-5.14, 10.27, 13.41], [-2.57, 12.84, 15.99], [-5.14, 10.27, 16.67], [-5.14, 12.84, 19.01], [-2.57, 10.27, 19.01], [-2.57, 12.84, 19.01], [-5.14, 10.27, 21.35], [-2.57, 12.84, 22.03], [-5.14, 10.27, 24.61], [-2.57, 12.84, 25.29], [-2.63, 10.28, 27.57], [-5.1, 12.87, 27.81], [-5.14, 10.31, 27.2], [-2.62, 12.68, 30.05], [-4.68, 9.92, 31.42], [0.0, 0.01, 7.26], [-7.71, 7.7, 7.99], [-7.71, 5.14, 10.24], [-0.0, 2.57, 10.24], [-10.27, 5.14, 9.83], [-7.7, 7.7, 12.73], [0.0, 0.0, 13.41], [-7.7, 7.7, 15.99], [0.0, 0.0, 16.67], [0.0, 2.57, 19.01], [-7.7, 5.14, 19.01], [-7.7, 7.7, 19.01], [0.0, 0.0, 21.35], [-7.7, 7.7, 22.03], [0.0, 0.0, 24.61], [-7.7, 7.7, 25.29], [-7.68, 5.09, 27.79], [0.15, 2.48, 27.76], [-5.11, 15.39, 27.21], [-7.43, 7.57, 30.17], [-8.59, 4.96, 32.11], [0.0, 5.15, 7.26], [2.56, 7.7, 7.99], [2.57, 5.14, 10.24], [-0.0, 7.71, 10.24], [0.0, 5.14, 9.83], [2.57, 7.7, 12.73], [0.0, 5.14, 13.41], [2.57, 7.7, 15.99], [0.0, 5.14, 16.67], [0.0, 7.7, 19.01], [2.57, 5.14, 19.01], [2.57, 7.7, 19.01], [0.0, 5.14, 21.35], [2.57, 7.7, 22.03], [0.0, 5.14, 24.61], [2.57, 7.7, 25.29], [-7.61, 10.24, 27.74], [-0.03, 7.75, 27.52], [0.03, 5.11, 27.79], [2.5, 7.7, 29.99], [-0.08, 5.31, 30.46], [0.0, 10.29, 7.26], [-2.57, 2.57, 7.99], [2.57, 10.27, 10.24], [-5.14, 2.57, 10.24], [0.0, 10.28, 9.83], [-2.57, 2.57, 12.73], [0.0, 10.27, 13.41], [-2.57, 2.57, 15.99], [0.0, 10.27, 16.67], [-5.14, 2.57, 19.01], [2.57, 10.27, 19.01], [-2.57, 2.57, 19.01], [0.0, 10.27, 21.35], [-2.57, 2.57, 22.03], [0.0, 10.27, 24.61], [-2.57, 2.57, 25.29], [2.61, 10.28, 27.65], [-0.14, 12.84, 27.61], [0.02, 10.28, 27.32], [-2.74, 2.7, 29.61], [-0.37, 10.26, 30.81], [-7.67, 4.85, 56.74], [-1.86, 12.64, 55.81], [4.1, 9.67, 55.9], [-4.28, 3.16, 54.59], [-9.29, 5.66, 54.63], [1.94, 10.74, 53.6], [-2.76, 13.1, 53.43], [-0.97, 1.5, 52.48], [-5.33, 3.66, 52.27], [0.62, 11.4, 51.41], [-8.8, 5.41, 50.44], [4.13, 9.65, 49.61], [-1.89, 12.66, 49.44], [-1.91, 1.97, 48.45], [-7.42, 4.72, 48.23], [0.34, 11.56, 47.44], [-5.18, 14.31, 47.23], [-5.2, 3.62, 46.24], [-0.94, 1.49, 46.07], [1.72, 10.88, 45.24], [-7.7, 4.88, 44.26], [-1.8, 12.62, 43.44], [4.22, 9.62, 43.27], [-4.31, 3.19, 42.27], [-9.08, 5.57, 42.05], [1.99, 10.72, 41.27], [-2.76, 13.09, 41.05], [-1.02, 1.53, 40.06], [-5.29, 3.66, 39.89], [0.62, 11.4, 39.06], [-9.01, 5.38, 38.13], [3.5, 9.75, 36.88], [-1.96, 12.59, 37.0], [-2.06, 1.92, 36.16], [-7.81, 4.7, 35.97], [-0.1, 11.6, 35.14], [-5.13, 14.12, 34.81], [-5.5, 3.63, 33.68], [-1.45, 1.76, 31.59], [1.93, 10.68, 33.0], [-4.25, 11.7, 56.74], [-3.58, 9.22, 55.81], [2.39, 6.24, 55.9], [-0.86, 10.01, 54.59], [-5.86, 12.51, 54.63], [0.22, 7.32, 53.6], [-4.48, 9.67, 53.43], [2.45, 8.35, 52.48], [-1.9, 10.51, 52.27], [-1.1, 7.98, 51.41], [-5.38, 12.26, 50.44], [2.42, 6.23, 49.61], [-3.6, 9.24, 49.44], [1.51, 8.82, 48.45], [-3.99, 11.57, 48.23], [-1.37, 8.13, 47.44], [-6.89, 10.89, 47.23], [-1.78, 10.47, 46.24], [2.48, 8.34, 46.07], [0.01, 7.45, 45.24], [-4.27, 11.73, 44.26], [-3.51, 9.19, 43.44], [2.51, 6.19, 43.27], [-0.89, 10.03, 42.27], [-5.66, 12.42, 42.05], [0.28, 7.3, 41.27], [-4.47, 9.67, 41.05], [2.4, 8.38, 40.06], [-1.86, 10.51, 39.89], [-1.1, 7.98, 39.06], [-5.45, 12.14, 38.13], [2.4, 6.17, 37.35], [-3.56, 9.05, 36.99], [1.29, 8.78, 35.94], [-4.27, 11.55, 35.93], [-1.48, 8.07, 35.09], [-6.91, 10.74, 34.9], [-1.98, 10.44, 33.7], [2.48, 8.06, 32.54], [-0.06, 7.52, 32.72], [-5.96, 8.27, 56.74], [-5.29, 5.8, 55.81], [0.68, 2.82, 55.9], [-2.57, 6.58, 54.59], [-7.58, 9.09, 54.63], [-1.49, 3.89, 53.6], [-6.19, 6.25, 53.43], [0.74, 4.92, 52.48], [-3.61, 7.09, 52.27], [-2.81, 4.56, 51.41], [-7.09, 8.84, 50.44], [0.71, 2.8, 49.61], [-5.31, 5.81, 49.44], [-0.2, 5.39, 48.45], [-5.71, 8.15, 48.23], [-3.08, 4.71, 47.44], [-8.6, 7.46, 47.23], [-3.49, 7.05, 46.24], [0.77, 4.91, 46.07], [-1.7, 4.03, 45.24], [-5.98, 8.3, 44.26], [-5.22, 5.77, 43.44], [0.8, 2.77, 43.27], [-2.6, 6.61, 42.27], [-7.37, 8.99, 42.05], [-1.43, 3.88, 41.27], [-6.18, 6.24, 41.05], [0.69, 4.96, 40.06], [-3.57, 7.09, 39.89], [-2.81, 4.56, 39.06], [-7.21, 8.77, 38.15], [0.29, 2.6, 37.26], [-5.39, 5.72, 37.13], [-0.39, 5.38, 36.05], [-5.9, 8.16, 35.99], [-3.68, 4.78, 35.3], [-8.84, 7.34, 34.81], [-3.62, 6.95, 33.77], [0.83, 4.62, 33.94], [-1.76, 3.95, 32.95]], "relaxed_positions_A": [[-5.13, 5.15, 7.26], [-2.57, 7.7, 7.99], [-2.57, 5.14, 10.24], [-5.14, 7.71, 10.24], [-5.13, 5.14, 9.83], [-2.57, 7.7, 12.73], [-5.14, 5.14, 13.41], [-2.57, 7.7, 15.99], [-5.14, 5.14, 16.67], [-5.14, 7.7, 19.01], [-2.57, 5.14, 19.01], [-2.57, 7.7, 19.01], [-5.14, 5.14, 21.35], [-2.57, 7.7, 22.03], [-5.14, 5.14, 24.61], [-2.57, 7.7, 25.29], [-2.57, 5.14, 27.41], [-5.14, 7.72, 27.62], [-5.12, 5.15, 27.34], [-2.57, 7.72, 29.85], [-4.51, 5.2, 30.94], [-5.13, 10.29, 7.26], [-2.57, 12.84, 7.99], [-2.57, 10.27, 10.24], [-5.14, 12.85, 10.24], [-5.13, 10.28, 9.83], [-2.57, 12.84, 12.73], [-5.14, 10.27, 13.41], [-2.57, 12.84, 15.99], [-5.14, 10.27, 16.67], [-5.14, 12.84, 19.01], [-2.57, 10.27, 19.01], [-2.57, 12.84, 19.01], [-5.14, 10.27, 21.35], [-2.57, 12.84, 22.03], [-5.14, 10.27, 24.61], [-2.57, 12.84, 25.29], [-2.63, 10.3, 27.63], [-5.08, 12.88, 27.82], [-5.14, 10.32, 27.22], [-2.53, 12.8, 30.06], [-4.77, 9.53, 31.5], [0.0, 0.01, 7.26], [-7.71, 7.7, 7.99], [-7.71, 5.14, 10.24], [-0.0, 2.57, 10.24], [-10.27, 5.14, 9.83], [-7.7, 7.7, 12.73], [0.0, 0.0, 13.41], [-7.7, 7.7, 15.99], [0.0, 0.0, 16.67], [0.0, 2.57, 19.01], [-7.7, 5.14, 19.01], [-7.7, 7.7, 19.01], [0.0, 0.0, 21.35], [-7.7, 7.7, 22.03], [0.0, 0.0, 24.61], [-7.7, 7.7, 25.29], [-7.68, 5.13, 27.75], [0.13, 2.49, 27.74], [-5.1, 15.39, 27.21], [-7.48, 7.73, 30.16], [-8.52, 5.12, 32.08], [0.0, 5.15, 7.26], [2.56, 7.7, 7.99], [2.57, 5.14, 10.24], [-0.0, 7.71, 10.24], [0.0, 5.14, 9.83], [2.57, 7.7, 12.73], [0.0, 5.14, 13.41], [2.57, 7.7, 15.99], [0.0, 5.14, 16.67], [0.0, 7.7, 19.01], [2.57, 5.14, 19.01], [2.57, 7.7, 19.01], [0.0, 5.14, 21.35], [2.57, 7.7, 22.03], [0.0, 5.14, 24.61], [2.57, 7.7, 25.29], [-7.63, 10.26, 27.62], [-0.08, 7.74, 27.45], [0.03, 5.11, 27.78], [2.34, 7.82, 29.79], [-0.04, 5.33, 30.46], [0.0, 10.29, 7.26], [-2.57, 2.57, 7.99], [2.57, 10.27, 10.24], [-5.14, 2.57, 10.24], [0.0, 10.28, 9.83], [-2.57, 2.57, 12.73], [0.0, 10.27, 13.41], [-2.57, 2.57, 15.99], [0.0, 10.27, 16.67], [-5.14, 2.57, 19.01], [2.57, 10.27, 19.01], [-2.57, 2.57, 19.01], [0.0, 10.27, 21.35], [-2.57, 2.57, 22.03], [0.0, 10.27, 24.61], [-2.57, 2.57, 25.29], [2.59, 10.29, 27.5], [-0.14, 12.84, 27.58], [-0.01, 10.28, 27.35], [-2.73, 2.61, 29.67], [-0.32, 10.22, 30.83], [-7.65, 4.8, 56.94], [-1.84, 12.59, 56.01], [4.12, 9.62, 56.1], [-4.26, 3.11, 54.8], [-9.27, 5.61, 54.83], [1.95, 10.69, 53.81], [-2.75, 13.04, 53.63], [-0.95, 1.45, 52.69], [-5.31, 3.61, 52.48], [0.63, 11.35, 51.61], [-8.78, 5.36, 50.64], [4.15, 9.6, 49.81], [-1.87, 12.61, 49.65], [-1.89, 1.91, 48.65], [-7.4, 4.67, 48.43], [0.36, 11.5, 47.65], [-5.16, 14.26, 47.43], [-5.19, 3.57, 46.44], [-0.92, 1.44, 46.27], [1.74, 10.82, 45.44], [-7.68, 4.83, 44.46], [-1.78, 12.56, 43.64], [4.24, 9.56, 43.48], [-4.29, 3.13, 42.47], [-9.06, 5.52, 42.25], [2.01, 10.67, 41.48], [-2.74, 13.04, 41.25], [-1.01, 1.48, 40.27], [-5.27, 3.61, 40.1], [0.63, 11.35, 39.27], [-9.17, 5.18, 38.15], [3.94, 9.6, 36.93], [-1.78, 12.48, 37.08], [-1.92, 1.73, 36.23], [-7.75, 4.6, 35.99], [0.07, 11.43, 35.15], [-5.01, 13.98, 34.78], [-5.84, 3.75, 33.5], [-1.45, 1.82, 31.69], [2.02, 10.52, 33.07], [-4.23, 11.65, 56.94], [-3.56, 9.17, 56.01], [2.41, 6.19, 56.1], [-0.84, 9.95, 54.8], [-5.85, 12.46, 54.83], [0.24, 7.26, 53.81], [-4.46, 9.62, 53.63], [2.47, 8.3, 52.69], [-1.88, 10.46, 52.48], [-1.08, 7.93, 51.61], [-5.36, 12.21, 50.64], [2.44, 6.17, 49.81], [-3.58, 9.18, 49.65], [1.53, 8.76, 48.65], [-3.98, 11.52, 48.43], [-1.35, 8.08, 47.65], [-6.87, 10.84, 47.43], [-1.76, 10.42, 46.44], [2.5, 8.29, 46.27], [0.03, 7.4, 45.44], [-4.25, 11.68, 44.46], [-3.49, 9.14, 43.64], [2.53, 6.14, 43.48], [-0.87, 9.98, 42.47], [-5.64, 12.36, 42.25], [0.3, 7.25, 41.48], [-4.45, 9.62, 41.25], [2.42, 8.33, 40.27], [-1.84, 10.46, 40.1], [-1.08, 7.93, 39.27], [-5.21, 12.0, 38.34], [2.62, 6.01, 37.6], [-3.47, 8.91, 37.08], [0.46, 9.23, 36.42], [-4.03, 11.38, 36.12], [-1.56, 8.1, 35.14], [-6.89, 10.85, 35.08], [-1.96, 10.35, 33.75], [2.71, 7.99, 32.27], [0.25, 7.36, 32.98], [-5.94, 8.22, 56.94], [-5.27, 5.74, 56.01], [0.69, 2.77, 56.1], [-2.55, 6.53, 54.8], [-7.56, 9.04, 54.83], [-1.47, 3.84, 53.81], [-6.17, 6.19, 53.63], [0.76, 4.87, 52.69], [-3.6, 7.03, 52.48], [-2.79, 4.5, 51.61], [-7.07, 8.78, 50.64], [0.72, 2.75, 49.81], [-5.29, 5.76, 49.65], [-0.18, 5.34, 48.65], [-5.69, 8.1, 48.43], [-3.06, 4.65, 47.65], [-8.58, 7.41, 47.43], [-3.47, 7.0, 46.44], [0.79, 4.86, 46.27], [-1.68, 3.98, 45.44], [-5.97, 8.25, 44.46], [-5.21, 5.71, 43.64], [0.82, 2.72, 43.48], [-2.58, 6.56, 42.47], [-7.35, 8.94, 42.25], [-1.42, 3.82, 41.48], [-6.16, 6.19, 41.25], [0.71, 4.9, 40.27], [-3.56, 7.04, 40.1], [-2.79, 4.5, 39.27], [-7.12, 8.68, 38.32], [0.28, 2.7, 37.31], [-5.46, 5.71, 37.19], [-0.21, 5.3, 36.3], [-5.94, 8.09, 36.03], [-4.0, 4.89, 34.97], [-8.68, 7.31, 35.02], [-4.09, 7.09, 33.62], [0.92, 4.74, 34.07], [-1.72, 4.03, 33.0]], "largest_force_eV_per_A": 0.051}, "notes_on_the_results": {"warnings": ["The slab of Ba₄As₂O carries a field, by which its levels are put 0.25 eV higher at the interface than in its middle. The values are less sure for that.", "The joined cell has rearranged, moving an atom of Ba in Ba₄As₂O by 2.3 Å and an atom of Sb in Sb₂Se₃ by 2.3 Å, and another search could end elsewhere.", "The crystals have begun to react or mix, and the values include that. These atoms have lost at least half of their shortest bonds to their own crystal, and are bonded to the other: 2 Ba of Ba₄As₂O (from O to Se) and 2 Sb of Sb₂Se₃ (from Se to As)."]}, "run_times": ["structure search with the learned potential PET-MAD and D3 (225 atoms): 572 s on 16 vCPUs (AMD EPYC).", "r²SCAN+rVV10 potentials and edges of a bulk crystal in our DFT code, 2 runs (7 to 20 atoms): 6 to 27 s each on 16 vCPUs (AMD EPYC).", "HSE06 band edges of a bulk crystal in our DFT code, 2 runs (7 to 20 atoms): 10 to 43 s each on 16 vCPUs (AMD EPYC).", "r²SCAN+rVV10 relaxation of a slab in our DFT code, 4 runs (105 to 225 atoms): 240 to 6,206 s each on 16 vCPUs (Intel Xeon).", "r²SCAN+rVV10 single point of a slab in our DFT code, 3 runs (105 to 225 atoms): 113 to 1,867 s each on 16 vCPUs (Intel Xeon).", "r²SCAN+rVV10 relaxation of a slab in our DFT code, with no result as it stopped with an error: 2,850 s on 16 vCPUs (Intel Xeon).", "r²SCAN+rVV10 single point of a slab in our DFT code, with no result as it stopped with an error: 1,221 s on 16 vCPUs (Intel Xeon)."]}